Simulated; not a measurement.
{"series": "Local modes of Al_Si–O_i(+1) across hosts", "what_changes": "the host", "about": "These values are gathered from the members' own records, and the series may have further members that aren't given here. A pair of members is compared in the methods that have both. The methods disagree on it if two put it in opposite orders, each by more than any stated margin, and it's otherwise too close to tell if one is within that margin. Signs are counted likewise. A percentage is null where the mean size is within the margin. Agreement between methods doesn't show that they're right.", "quantities": [{"quantity": "the harmonic wavenumber of the highest local vibrational mode of the defect's light atoms and their neighbours, in cm⁻¹", "methods_and_checks": ["Plane-wave PAW DFT in VASP, by finite displacements, in cells of 64 to 224 sites. Each method relaxes the defect itself, on one fixed lattice. A mode counts as local only outside the host's phonon bands, so a defect with none may still vibrate faster than one whose mode lies in a gap between them. Another method's value is for the mode that is highest in r²SCAN, though it may not be that method's own highest. It's r²SCAN's value times their ratio, which may be from a smaller cell or fewer k-points. A small v is a vacancy. For modes of heavier atoms, r²SCAN passed a check against 45 measured lines in semiconductors, with none in an oxide. It found no mode for one. Its harmonic values of the rest were 2.0% off on average and 9% at worst, and its changes between defects in one host were 8% off, with the right sign in 269 of the 270 that were over 3%. HSE06 was about 2% off, and PBEsol and RPBE 3 to 4% too low."], "members": [{"member": "4H-SiC", "note": "In r²SCAN it lies 32% above the host's phonon bands. The light atom with the largest share is O (40%), which is nearest to C at 1.33 Å and Si at 1.73 Å.", "r²SCAN": 1261.0, "HSE06": 1346.0, "PBEsol": 1246.0, "RPBE": 1233.0}, {"member": "silicon", "note": "In r²SCAN it lies 27% above the host's phonon bands. The light atom with the largest share is O (64%), which is nearest to Al at 1.79 Å and Si at 1.81 Å.", "r²SCAN": 661.0, "HSE06": 654.0, "PBEsol": 617.0, "RPBE": 620.0}], "agreement": {"margin": 10.0, "all methods": {"on_each_member's_sign": {"agree": 2, "disagree": 0}, "on_each_pair's_order": {"agree": 1, "disagree": 0}}, "HSE06 against r²SCAN": {"on_each_member's_sign": {"agree": 2, "disagree": 0}, "on_each_pair's_order": {"agree": 1, "disagree": 0}, "mean_difference": 39.0, "mean_absolute_difference_as_percent_of_the_mean_size": 4.8, "mean_absolute_difference_in_changes_between_members_as_percent_of_their_mean_size": 15.3}, "PBEsol against r²SCAN": {"on_each_member's_sign": {"agree": 2, "disagree": 0}, "on_each_pair's_order": {"agree": 1, "disagree": 0}, "mean_difference": -29.5, "mean_absolute_difference_as_percent_of_the_mean_size": 3.1, "mean_absolute_difference_in_changes_between_members_as_percent_of_their_mean_size": 4.8}, "RPBE against r²SCAN": {"on_each_member's_sign": {"agree": 2, "disagree": 0}, "on_each_pair's_order": {"agree": 1, "disagree": 0}, "mean_difference": -34.5, "mean_absolute_difference_as_percent_of_the_mean_size": 3.6, "mean_absolute_difference_in_changes_between_members_as_percent_of_their_mean_size": 2.2}}}]}